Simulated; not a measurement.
{"formula": "LaMgB3O7", "space_group": "Cmme", "property": "lattice thermal conductivity", "of": {"temperature_K": 600}, "method": {"name": "the phonons' Boltzmann equation with three-phonon, four-phonon and isotope scattering, and wave-like tunnelling between branches, on forces from r²SCAN", "program": "The DFT code, phono3py 4.13 and FourPhonon 1.3, with our own scripts for the force constants", "known_error": "In our test of r²SCAN near 300 K on 44 crystals that are bonded in three dimensions, it lay typically 13% above single crystals' measured values and 50% above polycrystals', and one in ten was off by a factor of 2."}, "notes": ["The crystal is taken as perfectly ordered, and any mixing of its elements on one kind of site, as in a solid solution, would usually lower the conductivity, and greatly if their masses differ widely.", "The conductivity is a mean over directions, for the perfect lattice as it is at 0 K, whether or not that survives to this temperature.", "The force constants were fitted to the forces in 58 randomly displaced supercells, with Born charges found by perturbation theory with r²SCAN.", "The strongest bonds set the cubic forces' share, which says little of a loosely held atom.", "The carriers' medians are weighted by the heat that each mode carries, and that of the free path needn't be the product of the other two. These medians follow whichever modes still carry the heat, so more scattering can raise them.", "Branches are counted from the lowest at each wavevector.", "The phonons' mesh has 270 wavevectors, and a listed mode's share of the heat is that of all its equivalent wavevectors together. The modes nearest Γ also stand for the longer waves that the mesh misses, so their shares, and those of the lowest frequencies, depend on the mesh.", "Tunnelling between branches is in the conductivity, and is left out of the shares of the heat and of the medians.", "Wavevectors q are in the reciprocal axes of the conventional cell. After ≡ comes the shortest equivalent one.", "The remaining notes are on the crystal's structure and ground state.", "The gap in r²SCAN is typically 20 to 30% too narrow, by our tests."], "values": {"conductivity_W_per_m_K": 5.5, "conductivity_by_axis_W_per_m_K": {"a": 5.9, "b": 6.4, "c": 4.2}, "isotopically_pure_conductivity_W_per_m_K": 5.6, "conductivity_in_100_nm_grains_W_per_m_K": 4.8, "conductivity_by_axis_within_one_100_nm_grain_W_per_m_K": {"a": 5.2, "b": 5.7, "c": 3.5}, "frequency_below_which_heat_is_carried_in_100_nm_grains_cm-1": {"50%": 218, "90%": 698}, "percent_of_heat_by_the_lowest_three_branches_in_100_nm_grains": 30, "lattice_thermal_diffusivity_mm2_per_s": 1.5, "isochoric_heat_capacity_MJ_per_m3_K": 3.78, "heat_carriers": {"median_free_path_nm": 3.6, "median_speed_km_per_s": 3.4, "median_lifetime_ps": 1.7, "percent_of_heat_capacity_that_carries_half_the_heat": 3.4}, "frequency_below_which_heat_is_carried_cm-1": {"50%": 143, "90%": 681}, "percent_of_heat_by_frequency_cm-1": {"0 to 100": 39, "100 to 200": 16, "200 to 300": 11, "300 to 400": 8, "400 to 500": 8, "500 to 600": 4, "600 to 700": 6, "700 to 800": 2, "800 to 900": 2, "over 900": 4}, "percent_of_heat_by_branch": {"1": 10, "2": 18, "3": 9, "4": 9, "5": 3, "6": 2, "7 to 72": 49}, "modes_that_carry_the_most_heat": [{"branch": 4, "at": "q = (0, 1/3, 0)", "equivalent_wavevectors": 2, "frequency_cm-1": 88, "speed_km_per_s": 8.2, "lifetime_ps": 9.0, "percent_of_heat": 4.1}, {"branch": 2, "at": "q = (0, 1/3, 1/9)", "equivalent_wavevectors": 4, "frequency_cm-1": 66, "speed_km_per_s": 4.6, "lifetime_ps": 16, "percent_of_heat": 3.5}, {"branch": 3, "at": "q = (0, 0, 1/9)", "equivalent_wavevectors": 2, "frequency_cm-1": 69, "speed_km_per_s": 7.9, "lifetime_ps": 9.7, "percent_of_heat": 3.3}, {"branch": 3, "at": "q = (1/5, 0, 0)", "equivalent_wavevectors": 2, "frequency_cm-1": 71, "speed_km_per_s": 7.2, "lifetime_ps": 10, "percent_of_heat": 3.0}, {"branch": 2, "at": "q = (1/5, 0, 1/9)", "equivalent_wavevectors": 4, "frequency_cm-1": 60, "speed_km_per_s": 4.4, "lifetime_ps": 13, "percent_of_heat": 2.5}, {"branch": 4, "at": "q = (0, 1/3, 1/9)", "equivalent_wavevectors": 4, "frequency_cm-1": 101, "speed_km_per_s": 6.3, "lifetime_ps": 5.2, "percent_of_heat": 2.2}, {"branch": 2, "at": "q = (1/5, 1/3, 1/9)", "equivalent_wavevectors": 8, "frequency_cm-1": 73, "speed_km_per_s": 3.9, "lifetime_ps": 7.3, "percent_of_heat": 2.1}, {"branch": 2, "at": "q = (1/5, 0, 0)", "equivalent_wavevectors": 2, "frequency_cm-1": 42, "speed_km_per_s": 4.9, "lifetime_ps": 12, "percent_of_heat": 1.6}], "heat_capacity_weighted_anharmonic_linewidth_percent_of_frequency": 2.4, "cubic_forces_at_classical_thermal_displacements_percent_of_harmonic": 15, "four_phonon_percent_of_heat_carrying_phonons_scattering": 12, "tunnelling_percent_of_conductivity": 21}, "structure": {"cell": {"a": 8.055, "b": 11.858, "c": 4.594}, "sites": [["La", "4e", 0.25, 0.25, 0], ["Mg", "4c", 0, 0, 0], ["B", "4b", 0.25, 0, 0.5], ["B", "8m", 0, 0.135, 0.4589], ["O", "4g", 0, 0.25, 0.3239], ["O", "8m", 0, 0.1385, 0.7629], ["O", "16o", 0.1476, 0.0755, 0.3158]], "relaxed_in": "r²SCAN", "starting_structure": "a guess, made by putting other elements into another crystal's structure, and relaxing or resizing it with learned potentials"}, "ground_state": {"method": "r²SCAN", "program": "dft", "energy_above_hull_meV_per_atom": 1, "magnetic_order": "none"}, "notes_on_the_results": {"notes": ["The conductivity would be 13% higher without four-phonon scattering, and unchanged in the relaxation-time approximation.", "Our own correction for the longest sound waves, which phono3py's mesh samples poorly, gives 10% of the conductivity.", "The grains' walls are taken to scatter every phonon. The conductivity in grains includes 1.2 W/(m K) of tunnelling, which was calculated again with the walls' scattering added to the modes' widths. The values by axis within one grain include tunnelling.", "Tunnelling isn't calculated again for the mean values without four-phonon scattering and with one isotope of each element, but is held at 1.2 W/(m K).", "By the fitted force constants, the lowest optical mode at Γ is 78 cm⁻¹, with 91% of its kinetic energy on La; and the lowest mode of the waves that double the cell, at the zone-boundary point q = (1, 0, 0) ≡ (0, 1, 0), is 70 cm⁻¹, with 100% of its kinetic energy on La. A mode can be low because its atoms are heavy, so these shares needn't show which atom is held most loosely.", "A separate calculation of its harmonic spectrum, by frozen waves, found no imaginary mode at its own wavevectors."]}, "run_times": {"this_property": ["Drawing of randomly displaced supercells: 2 s on 4 vCPUs (AMD EPYC).", "r²SCAN single point, 56 runs: from 7 s (120 atoms, 2 k-points) to 21 s (120 atoms, 9 k-points) on 16 vCPUs (AMD EPYC), summing to 10 min.", "r²SCAN single point, 6 runs: from 13 s to 16 s (both of those: 72 atoms, 4 k-points) on 4 vCPUs (AMD EPYC), summing to 87 s.", "r²SCAN DFPT permittivity and Born charges with their ground state (24 atoms, 54 k-points, further k-points of its own for the field's response): 16 s on 16 vCPUs (AMD EPYC).", "phono3py and FourPhonon, phonon Boltzmann transport with three-phonon scattering and randomly sampled four-phonon processes, after a fit of force constants to given forces (24 atoms, 270 three-phonon q-points): 8.8 min on 16 vCPUs (Intel Xeon).", "Together these used 5.2 vCPU-hours."]}}